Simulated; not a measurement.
{"subject": "Diffusion of H as an interstitial along the coincidence interface of IrAl(110) with Ta-terminated WC-type TaN(0001)", "series": ["Interstitials diffusing along the coincidence interface of IrAl(110) with Ta-terminated WC-type TaN(0001), in which the moving element changes", "Diffusion of H as an interstitial along interfaces of IrAl (CsCl type), in which the liner or cap changes"], "method": "Plane-wave PAW r²SCAN, at a cutoff of 570 eV, with no spin–orbit coupling, zero-point energy, tunnelling or entropy. The periodic cell has 220 sites and one defect, 9.9 Å from its images. Its size is fixed, as are the atoms at its second interface, 13.0 Å away through the IrAl and 11.1 Å on the other side. The perfect crystal's cell has 128 sites, and meshes that are about as dense. A learned potential proposed the defect's forms and the hops between them, some of several atoms at once, from 4.5 Å into the IrAl, where heights are negative, to 1.0 Å beyond the interface. The guest wasn't tried on the sites of the TaN or inside that, where it may lie lower. An optimiser of ours then relaxed on r²SCAN's forces the forms that might be lowest, and the forms and saddles of the lowest routes, aiming at 0.03 eV/Å, on 4 k-points and with a Gaussian smearing of 0.25 eV. Those runs had no spin. Hops in which atoms pass from site to site in a ring round the cell, or that take an antisite about half its width from the rest of the defect, were left out. Each relaxed hop was traced from end to end, in steps that move no atom by more than about 0.7 Å, so a short one may have no points but its ends and its top. No frequencies were calculated. Each energy is a single point on 21 k-points, with a search for lower electronic states, extrapolated from a smearing of 0.15 eV. There the program solves a few k-points and interpolates to the rest, and the search's trials take a coarser mesh. The other methods are such single points on r²SCAN's deciding structures, on 21 k-points, scaled to their own volume of IrAl: PBEsol (480 eV, lengths × 0.9984) and RPBE (480 eV, lengths × 1.0128). Lengths, charges and moments are r²SCAN's. A route is a chain of hops that carries H on without end, at least partly along the named direction, and its migration barrier is its highest point over that defect's lowest form. Each migration barrier counts from the lowest state in its own cell, so where the interface binds the mover it can have a higher one than the crystal and still carry more.", "known_errors": "In random cases without a gap, a second search, twice as hard and on another potential, changed the easiest direction's value by 0.03 eV on average (2% of the mean value), and by over 0.1 eV in 4 of 32, and the other direction's by 0.02 eV on average (1% of the mean value), and by over 0.1 eV in 3 of 32. In tests, mostly of metals' grain boundaries, a new search in a cell of about twice the area changed the easiest direction's value by 0.15 eV on average (8% of the mean value), and by over 0.1 eV in 7 of 12, and the other direction's by 0.13 eV on average (6% of the mean value), and by over 0.1 eV in 3 of 11. One ordered boundary or interface at 0 K isn't a real one, which is more disordered and has many routes. Perfect IrAl is barely stable against vacancies, and in r²SCAN slightly unstable. ", "lab_check": "This sort missed its lab check, of activation energies along wires' interfaces. Differences between liners or caps were off by 0.39 eV, or 128% of their measured size. Real liners and caps are often amorphous, and ours are crystals.", "clean_interface": {"method": "r²SCAN", "surface_cells_of_wire_and_partner": [9, 16], "angle_between_their_shortest_lattice_vectors_deg": 5.9, "wire_strain_percent": 0, "partner_principal_strains_percent": [-0.4, -4.2], "wire_thickness_A": 13.0, "partner_thickness_A": 11.1, "wire_atoms_in_a_full_layer": 18, "wire_atoms_added_at_the_interface": 0, "wires_outer_layers": [{"atoms": 18, "spacing_from_the_partners_first_layer_A": 2.38}], "pairs_across_the_interface": {"Al-N": {"shortest_A": 3.87}, "Al-Ta": {"shortest_A": 2.74, "within_3.49_A": {"pairs_per_nm2": 24.5, "mean_A": 2.96}}, "Ir-N": {"shortest_A": 3.82}, "Ir-Ta": {"shortest_A": 2.73, "within_3.73_A": {"pairs_per_nm2": 27.2, "mean_A": 3.01}}}, "work_of_separation_J_m2": 4.76, "work_of_parting_one_layer_within_the_wire_J_m2": 3.9, "found_by": "learned potentials' searches over translations and the number of the wire's formula units, with the lowest forms relaxed in r²SCAN. The orientation and termination were chosen, and the interface was kept sharp."}, "in_the_perfect_crystal": [{"defect": "H as an interstitial", "searched": {"PET-MAD": {"starts": 19, "forms": 1, "paths": 6}, "r²SCAN": {"forms": 1, "paths": 1}}, "forms": [{"form": "A", "H": {"neighbours_A": {"Ir": [1.67, 1.67], "Al": [2.14, 2.14, 2.14, 2.15]}, "next_atom_beyond_those_A": 3.33, "Voronoi_volume_A3": 7.6, "Bader_charge_e": -0.31}, "over_the_lowest_form_eV": {"r²SCAN": 0.0}}], "main_hops": [{"hop": 1, "between_forms": ["A", "A"], "atoms_that_move_A": [["H", 2.12]], "H_at_the_top": {"neighbours_A": {"Ir": [1.63, 2.16, 2.17], "Al": [1.77, 1.77]}, "next_atom_beyond_those_A": 2.67, "Voronoi_volume_A3": 7.8, "Bader_charge_e": -0.46}, "top_over_its_two_ends_eV": {"r²SCAN": [0.56, 0.56]}, "top_over_the_lowest_form_eV": {"r²SCAN": 0.56}}], "lowest_route_in_any_direction": {"hops_in_a_repeat": 2, "repeat_A": 2.99, "highest_hop": 1, "migration_barrier_eV": {"r²SCAN": 0.56, "PBEsol": 0.56, "RPBE": 0.55}}}], "at_the_interface": [{"defect": "H as an interstitial", "searched": {"PET-MAD": {"starts": 224, "forms": 68, "paths": 217}, "r²SCAN": {"forms": 10, "paths": 10, "further_tops_looked_at": 11}}, "forms": [{"form": "A", "H": {"height_A": 0.45, "neighbours_A": {"Ta": [1.86, 1.86, 1.92], "Al": [1.95]}, "next_atom_beyond_those_A": 2.56, "Voronoi_volume_A3": 9.1, "Bader_charge_e": -0.82}, "over_the_lowest_form_eV": {"r²SCAN": 0.0}}, {"form": "B", "H": {"height_A": 0.46, "neighbours_A": {"Ta": [1.84, 1.87, 1.93], "Al": [1.87]}, "next_atom_beyond_those_A": 2.68, "Voronoi_volume_A3": 9.3, "Bader_charge_e": -0.81}, "over_the_lowest_form_eV": {"r²SCAN": 0.02}}, {"form": "C", "H": {"height_A": 0.45, "neighbours_A": {"Ta": [1.84, 1.89, 1.9], "Al": [1.85]}, "next_atom_beyond_those_A": 2.69, "Voronoi_volume_A3": 9.5, "Bader_charge_e": -0.82}, "over_the_lowest_form_eV": {"r²SCAN": 0.09}}, {"form": "D", "H": {"height_A": 0.4, "neighbours_A": {"Ta": [1.87, 1.88, 1.91], "Al": [2.04]}, "next_atom_beyond_those_A": 2.35, "Voronoi_volume_A3": 9.0, "Bader_charge_e": -0.82}, "over_the_lowest_form_eV": {"r²SCAN": 0.09}}, {"form": "E", "H": {"height_A": 0.36, "neighbours_A": {"Al": [1.75], "Ta": [1.88, 1.88, 1.93]}, "next_atom_beyond_those_A": 2.35, "Voronoi_volume_A3": 9.2, "Bader_charge_e": -0.75}, "over_the_lowest_form_eV": {"r²SCAN": 0.23}}, {"form": "F", "H": {"height_A": 0.49, "neighbours_A": {"Ta": [1.85, 1.87, 1.88], "Ir": [2.03]}, "next_atom_beyond_those_A": 2.49, "Voronoi_volume_A3": 9.1, "Bader_charge_e": -0.57}, "over_the_lowest_form_eV": {"r²SCAN": 0.24}}, {"form": "G", "H": {"height_A": 0.15, "neighbours_A": {"Ta": [1.96, 1.98, 2.01], "Al": [1.97, 2.47], "Ir": [2.08], "N": [2.51]}, "next_atom_beyond_those_A": 3.16, "Voronoi_volume_A3": 8.8, "Bader_charge_e": -0.63}, "over_the_lowest_form_eV": {"r²SCAN": 0.35}}, {"form": "H", "H": {"height_A": 0.24, "neighbours_A": {"Ta": [1.88, 1.93, 1.98], "Ir": [1.99], "Al": [2.16]}, "next_atom_beyond_those_A": 2.46, "Voronoi_volume_A3": 8.8, "Bader_charge_e": -0.54}, "over_the_lowest_form_eV": {"r²SCAN": 0.35}}], "main_hops": [{"hop": 1, "between_forms": ["B", "G"], "atoms_that_move_A": [["H", 1.54]], "H_at_the_top": {"height_A": 0.17, "neighbours_A": {"Ta": [1.86, 1.86], "Al": [2.0]}, "next_atom_beyond_those_A": 2.25, "Voronoi_volume_A3": 9.0, "Bader_charge_e": -0.67}, "top_over_its_two_ends_eV": {"r²SCAN": [0.6, 0.28]}, "top_over_the_lowest_form_eV": {"r²SCAN": 0.62}}, {"hop": 2, "between_forms": ["H", "C"], "atoms_that_move_A": [["H", 1.73]], "H_at_the_top": {"height_A": 0.16, "neighbours_A": {"Al": [1.69], "Ta": [1.77, 1.78]}, "next_atom_beyond_those_A": 2.4, "Voronoi_volume_A3": 9.3, "Bader_charge_e": -0.8}, "top_over_its_two_ends_eV": {"r²SCAN": [0.31, 0.57]}, "top_over_the_lowest_form_eV": {"r²SCAN": 0.66}}, {"hop": 3, "between_forms": ["E", "F"], "atoms_that_move_A": [["H", 1.74]], "H_at_the_top": {"height_A": 0.08, "neighbours_A": {"Al": [1.76], "Ta": [1.83, 1.86], "Ir": [2.09]}, "next_atom_beyond_those_A": 2.7, "Voronoi_volume_A3": 9.2, "Bader_charge_e": -0.75}, "top_over_its_two_ends_eV": {"r²SCAN": [0.47, 0.46]}, "top_over_the_lowest_form_eV": {"r²SCAN": 0.7}}, {"hop": 4, "between_forms": ["F", "H"], "atoms_that_move_A": [["H", 1.55]], "H_at_the_top": {"height_A": 0.1, "neighbours_A": {"Ta": [1.88, 1.92], "Ir": [1.99, 2.16], "Al": [2.38]}, "next_atom_beyond_those_A": 2.63, "Voronoi_volume_A3": 9.1, "Bader_charge_e": -0.43}, "top_over_its_two_ends_eV": {"r²SCAN": [0.5, 0.4]}, "top_over_the_lowest_form_eV": {"r²SCAN": 0.74}}], "lowest_route_along_[001]": {"hops_in_a_repeat": 10, "repeat_A": {"[001]": 8.98, "[1-10]": 4.23}, "highest_hop": 4, "migration_barrier_eV": {"r²SCAN": 0.74, "PBEsol": 0.67, "RPBE": 0.65}}, "lowest_route_along_[1-10]": {"hops_in_a_repeat": 10, "repeat_A": {"[001]": 8.98, "[1-10]": 4.23}, "highest_hop": 4, "migration_barrier_eV": {"r²SCAN": 0.74, "PBEsol": 0.67, "RPBE": 0.65}}}], "result": {"in the perfect crystal": {"migration_barrier_eV": {"r²SCAN": 0.56, "PBEsol": 0.56, "RPBE": 0.55}}, "along [001]": {"migration_barrier_eV": {"r²SCAN": 0.74, "PBEsol": 0.67, "RPBE": 0.65}}, "along [1-10]": {"migration_barrier_eV": {"r²SCAN": 0.74, "PBEsol": 0.67, "RPBE": 0.65}}, "segregation_energy_eV_negative_if_bound": {"r²SCAN": -1.64, "PBEsol": -1.51, "RPBE": -1.42}, "easiest_top_over_the_lowest_state_in_the_perfect_crystal_eV": {"r²SCAN": -0.9, "PBEsol": -0.84, "RPBE": -0.77}, "easiest_direction_less_the_perfect_crystal_eV": {"r²SCAN": 0.18, "PBEsol": 0.11, "RPBE": 0.09}, "agreement": "The methods agree on the sign. In r²SCAN, PBEsol and RPBE the migration barrier is higher along the interface. They span 0.09 eV, or 50% of the largest.", "with_the_segregation_energy_counted": {"about": "That difference plus the segregation energy is the change in the activation energy of the flux that this defect carries, while it's dilute and in equilibrium with the perfect crystal. A strongly bound one soon fills its sites, and then gains less. Another defect may carry more.", "easiest_direction_less_the_perfect_crystal_eV": {"r²SCAN": -1.46, "PBEsol": -1.4, "RPBE": -1.33}, "agreement": "The methods agree on the sign. In r²SCAN, PBEsol and RPBE that flux has a lower activation energy along the interface. They span 0.13 eV, or 9% of the largest."}, "log10_rates": {"about": "The common logarithm of (kT/h) exp(−E/kT), per second, with that migration barrier as E. The prefactor is assumed, and entropies and correlation are left out, so it may be off by a few powers of ten. It's for a defect that is already there.", "at_100_C": {"easiest direction": {"r²SCAN": 2.9, "PBEsol": 3.8, "RPBE": 4.1, "spread": 1.2}, "perfect crystal": {"r²SCAN": 5.3, "PBEsol": 5.3, "RPBE": 5.5, "spread": 0.2}}, "at_400_C": {"easiest direction": {"r²SCAN": 7.6, "PBEsol": 8.1, "RPBE": 8.3, "spread": 0.7}, "perfect crystal": {"r²SCAN": 9.0, "PBEsol": 9.0, "RPBE": 9.0, "spread": 0.0}}}}, "structures": {"of": "H as an interstitial, at the interface, relaxed in r²SCAN", "cell_A": [[8.9807, 4.2335, 0.0], [-8.9807, 8.4671, 0.0], [-0.5475, 1.3397, 24.128]], "interface_at_z_A": 12.06, "symbols": "Ir Al Ir Al Ir Al Ir Al Ir Al Ir Al Ir Al Ir Al Ir Al N N N N N N N N N N N N N N N N Ta Ta Ta Ta Ta Ta Ta Ta Ta Ta Ta Ta Ta Ta Ta Ta Ir Al Ir Al Ir Al Ir Al Ir Al Ir Al Ir Al Ir Al Ir Al Ir Al Ir Al Ir Al Ir Al Ir Al Ir Al Ir Al Ir Al Ir Al Ir Al Ir Al Ir Al Ir Al Ir Al Ir Al Ir Al Ir Al Ir Al Ir Al Ir Al Ir Al Ir Al Ir Al Ir Al Ir Al Ir Al Ir Al Ir Al Ir Al Ir Al Ir Al Ir Al Ir Al Ir Al Ir Al Ir Al Ta Ta Ta Ta Ta Ta Ta Ta Ta Ta Ta Ta Ta Ta Ta Ta N N N N N N N N N N N N N N N N Ta Ta Ta Ta Ta Ta Ta Ta Ta Ta Ta Ta Ta Ta Ta Ta N N N N N N N N N N N N N N N N Ta Ta Ta Ta Ta Ta Ta Ta Ta Ta Ta Ta Ta Ta Ta Ta H", "lowest_form_A": [[-6.64, 8.97, 0.27], [3.87, 2.61, 0.28], [-3.8, 4.73, 0.18], [-2.27, 6.85, 0.22], [-3.69, 8.99, 0.25], [-2.15, 11.09, 0.26], [8.36, 4.71, 0.3], [0.87, 2.57, 0.29], [-0.78, 4.68, 0.17], [0.72, 6.83, 0.22], [-0.74, 9.01, 0.24], [0.79, 11.09, 0.25], [2.31, 4.66, 0.25], [3.76, 6.8, 0.23], [2.21, 8.99, 0.21], [-5.24, 6.85, 0.24], [5.35, 4.68, 0.31], [-2.18, 2.55, 0.26], [-1.95, 5.71, 20.5], [-3.05, 8.35, 20.5], [1.94, 2.75, 20.56], [0.83, 5.42, 20.51], [-0.24, 8.09, 20.49], [-1.38, 10.71, 20.54], [-4.21, 10.96, 20.55], [3.62, 5.14, 20.52], [2.54, 7.82, 20.5], [1.43, 10.46, 20.53], [6.43, 4.88, 20.53], [5.32, 7.54, 20.53], [-4.74, 5.98, 20.51], [-5.87, 8.61, 20.51], [0.28, 13.1, 20.53], [-0.87, 3.03, 20.56], [-3.43, 4.99, 21.98], [-4.5, 7.65, 21.97], [0.4, 1.99, 22.04], [-0.69, 4.71, 21.98], [-1.68, 7.38, 21.95], [-2.86, 9.98, 22.02], [-5.72, 10.21, 22.03], [2.09, 4.4, 21.99], [1.09, 7.09, 21.97], [-0.03, 9.74, 22.0], [4.91, 4.15, 22.01], [3.82, 6.78, 22.0], [2.78, 9.49, 21.99], [-7.35, 7.91, 21.99], [-1.23, 12.38, 22.0], [6.56, 6.49, 22.03], [2.31, 2.58, 2.43], [3.79, 4.7, 2.35], [-3.71, 6.83, 2.39], [-2.2, 8.95, 2.38], [-3.68, 11.05, 2.45], [6.8, 4.71, 2.39], [-0.7, 2.58, 2.4], [0.78, 4.7, 2.31], [-0.73, 6.82, 2.37], [0.78, 8.94, 2.35], [-0.69, 11.07, 2.45], [-8.17, 8.94, 2.41], [2.27, 6.82, 2.37], [3.76, 8.93, 2.32], [-6.69, 6.84, 2.42], [-5.18, 8.95, 2.4], [5.27, 6.82, 2.38], [-2.23, 4.7, 2.3], [2.29, 4.71, 4.49], [3.78, 6.82, 4.47], [-3.7, 8.94, 4.53], [-2.2, 11.06, 4.54], [5.28, 4.71, 4.51], [-2.2, 2.59, 4.49], [-0.71, 4.71, 4.47], [0.79, 6.82, 4.47], [-0.7, 8.94, 4.51], [0.79, 11.06, 4.53], [8.28, 4.71, 4.53], [0.8, 2.59, 4.5], [2.28, 8.94, 4.49], [-5.2, 6.82, 4.5], [-6.69, 8.94, 4.54], [3.79, 2.59, 4.53], [-3.7, 4.71, 4.47], [-2.21, 6.82, 4.48], [2.29, 6.82, 6.58], [3.79, 8.94, 6.59], [-3.7, 11.06, 6.64], [6.77, 4.71, 6.64], [5.28, 6.82, 6.59], [-2.2, 4.71, 6.58], [-0.7, 6.83, 6.58], [0.8, 8.94, 6.61], [-0.71, 11.06, 6.65], [-8.2, 8.94, 6.64], [-0.7, 2.59, 6.61], [0.79, 4.71, 6.59], [-6.7, 6.82, 6.63], [-5.2, 8.94, 6.64], [2.28, 2.59, 6.63], [3.78, 4.71, 6.61], [-3.7, 6.83, 6.6], [-2.2, 8.94, 6.63], [2.31, 8.93, 8.69], [-5.19, 6.82, 8.76], [5.27, 4.72, 8.72], [-2.2, 2.6, 8.74], [-3.68, 4.71, 8.66], [-2.18, 6.83, 8.72], [-0.7, 8.94, 8.71], [0.77, 11.05, 8.82], [8.25, 4.71, 8.75], [0.78, 2.6, 8.77], [-0.69, 4.72, 8.67], [0.82, 6.83, 8.71], [-6.72, 8.94, 8.73], [3.76, 2.59, 8.79], [2.29, 4.72, 8.7], [3.8, 6.84, 8.72], [-3.71, 8.94, 8.73], [-2.23, 11.05, 8.81], [-6.67, 6.79, 10.88], [-5.27, 8.92, 10.81], [5.3, 6.89, 10.87], [-2.15, 4.75, 10.86], [-3.62, 6.81, 10.8], [-2.17, 8.91, 10.86], [-0.79, 11.05, 10.95], [-8.26, 8.96, 10.89], [-0.74, 2.67, 10.88], [0.79, 4.75, 10.87], [-0.62, 6.83, 10.82], [0.86, 8.92, 10.83], [2.22, 2.64, 10.91], [3.75, 4.75, 10.88], [2.35, 6.86, 10.85], [3.88, 8.97, 10.84], [-3.79, 11.11, 10.92], [6.71, 4.75, 10.9], [-3.52, 4.93, 13.24], [-4.62, 7.51, 13.26], [0.53, 2.07, 13.25], [-0.67, 4.71, 13.25], [-1.86, 7.27, 13.21], [-2.82, 10.04, 13.3], [-5.65, 10.29, 13.27], [2.19, 4.47, 13.26], [0.95, 7.01, 13.2], [-0.11, 9.74, 13.27], [5.04, 4.21, 13.29], [3.82, 6.76, 13.22], [2.65, 9.42, 13.26], [-7.34, 7.88, 13.28], [-1.12, 12.42, 13.3], [6.68, 6.53, 13.23], [-1.99, 5.67, 14.72], [-3.1, 8.34, 14.71], [2.0, 2.79, 14.71], [0.84, 5.42, 14.72], [-0.3, 8.06, 14.69], [-1.38, 10.74, 14.75], [-4.18, 11.01, 14.75], [3.67, 5.16, 14.74], [2.5, 7.77, 14.69], [1.4, 10.45, 14.74], [6.49, 4.91, 14.75], [5.33, 7.51, 14.7], [-4.8, 5.92, 14.73], [-5.87, 8.61, 14.74], [-8.66, 8.88, 14.76], [-0.82, 3.04, 14.71], [-3.46, 4.96, 16.16], [-4.58, 7.62, 16.17], [0.48, 2.07, 16.18], [-0.65, 4.71, 16.16], [-1.78, 7.35, 16.15], [-2.89, 10.01, 16.18], [-5.69, 10.28, 16.18], [2.16, 4.45, 16.17], [1.02, 7.09, 16.15], [-0.09, 9.74, 16.17], [4.97, 4.19, 16.18], [3.84, 6.82, 16.16], [2.71, 9.46, 16.16], [-7.38, 7.89, 16.18], [-1.2, 12.39, 16.2], [6.65, 6.56, 16.17], [-1.96, 5.68, 17.61], [-3.08, 8.33, 17.61], [1.97, 2.78, 17.64], [0.84, 5.42, 17.62], [-0.28, 8.07, 17.61], [-1.39, 10.72, 17.64], [-4.2, 10.98, 17.64], [3.65, 5.15, 17.63], [2.53, 7.8, 17.61], [1.41, 10.45, 17.62], [6.46, 4.89, 17.64], [5.33, 7.53, 17.62], [-4.77, 5.95, 17.61], [-5.88, 8.6, 17.63], [-8.69, 8.87, 17.64], [-0.84, 3.04, 17.63], [-3.45, 4.98, 19.07], [-4.57, 7.63, 19.07], [0.47, 2.06, 19.1], [-0.65, 4.71, 19.08], [-1.76, 7.36, 19.06], [-2.89, 10.01, 19.09], [-5.7, 10.27, 19.1], [2.15, 4.44, 19.08], [1.04, 7.09, 19.06], [-0.08, 9.74, 19.08], [4.96, 4.18, 19.1], [3.84, 6.83, 19.08], [2.73, 9.48, 19.07], [-7.38, 7.89, 19.09], [-1.21, 12.38, 19.1], [6.64, 6.56, 19.09], [-4.36, 9.19, 12.51]], "top_of_the_easiest_route_A": [[-6.64, 8.97, 0.27], [3.87, 2.61, 0.28], [-3.8, 4.73, 0.18], [-2.27, 6.85, 0.22], [-3.69, 8.99, 0.25], [-2.15, 11.09, 0.26], [8.36, 4.71, 0.3], [0.87, 2.57, 0.29], [-0.78, 4.68, 0.17], [0.72, 6.83, 0.22], [-0.74, 9.01, 0.24], [0.79, 11.09, 0.25], [2.31, 4.66, 0.25], [3.76, 6.8, 0.23], [2.21, 8.99, 0.21], [-5.24, 6.85, 0.24], [5.35, 4.68, 0.31], [-2.18, 2.55, 0.26], [-1.95, 5.71, 20.5], [-3.05, 8.35, 20.5], [1.94, 2.75, 20.56], [0.83, 5.42, 20.51], [-0.24, 8.09, 20.49], [-1.38, 10.71, 20.54], [-4.21, 10.96, 20.55], [3.62, 5.14, 20.52], [2.54, 7.82, 20.5], [1.43, 10.46, 20.53], [6.43, 4.88, 20.53], [5.32, 7.54, 20.53], [-4.74, 5.98, 20.51], [-5.87, 8.61, 20.51], [0.28, 13.1, 20.53], [-0.87, 3.03, 20.56], [-3.43, 4.99, 21.98], [-4.5, 7.65, 21.97], [0.4, 1.99, 22.04], [-0.69, 4.71, 21.98], [-1.68, 7.38, 21.95], [-2.86, 9.98, 22.02], [-5.72, 10.21, 22.03], [2.09, 4.4, 21.99], [1.09, 7.09, 21.97], [-0.03, 9.74, 22.0], [4.91, 4.15, 22.01], [3.82, 6.78, 22.0], [2.78, 9.49, 21.99], [-7.35, 7.91, 21.99], [-1.23, 12.38, 22.0], [6.56, 6.49, 22.03], [2.32, 2.58, 2.43], [3.8, 4.71, 2.35], [-3.71, 6.84, 2.39], [-2.19, 8.95, 2.38], [-3.67, 11.06, 2.45], [6.8, 4.71, 2.39], [-0.69, 2.59, 2.4], [0.78, 4.7, 2.31], [-0.72, 6.82, 2.37], [0.78, 8.95, 2.35], [-0.69, 11.07, 2.45], [-8.16, 8.95, 2.41], [2.27, 6.82, 2.37], [3.76, 8.94, 2.32], [-6.69, 6.84, 2.42], [-5.17, 8.95, 2.4], [5.28, 6.82, 2.38], [-2.22, 4.7, 2.3], [2.3, 4.71, 4.48], [3.79, 6.83, 4.47], [-3.68, 8.94, 4.53], [-2.19, 11.06, 4.53], [5.29, 4.72, 4.51], [-2.19, 2.6, 4.49], [-0.7, 4.71, 4.47], [0.8, 6.83, 4.47], [-0.69, 8.94, 4.5], [0.8, 11.06, 4.52], [8.29, 4.72, 4.53], [0.81, 2.6, 4.5], [2.3, 8.95, 4.49], [-5.19, 6.83, 4.5], [-6.68, 8.95, 4.54], [3.8, 2.6, 4.53], [-3.69, 4.71, 4.47], [-2.2, 6.83, 4.48], [2.31, 6.83, 6.58], [3.81, 8.95, 6.59], [-3.69, 11.07, 6.64], [6.79, 4.72, 6.64], [5.3, 6.83, 6.59], [-2.18, 4.72, 6.58], [-0.69, 6.83, 6.58], [0.81, 8.95, 6.61], [-0.69, 11.07, 6.64], [-8.18, 8.95, 6.65], [-0.69, 2.6, 6.61], [0.81, 4.72, 6.59], [-6.68, 6.83, 6.62], [-5.18, 8.95, 6.64], [2.3, 2.6, 6.62], [3.8, 4.72, 6.61], [-3.68, 6.83, 6.6], [-2.19, 8.95, 6.63], [2.33, 8.94, 8.68], [-5.15, 6.84, 8.74], [5.29, 4.73, 8.73], [-2.18, 2.61, 8.74], [-3.66, 4.72, 8.66], [-2.16, 6.84, 8.72], [-0.67, 8.94, 8.71], [0.8, 11.07, 8.78], [8.28, 4.73, 8.75], [0.8, 2.61, 8.77], [-0.68, 4.73, 8.67], [0.83, 6.84, 8.71], [-6.69, 8.97, 8.74], [3.78, 2.6, 8.8], [2.31, 4.74, 8.69], [3.82, 6.85, 8.72], [-3.68, 8.96, 8.73], [-2.22, 11.06, 8.81], [-6.59, 6.79, 10.78], [-5.2, 8.94, 10.88], [5.3, 6.9, 10.87], [-2.14, 4.76, 10.86], [-3.58, 6.83, 10.81], [-2.14, 8.93, 10.86], [-0.77, 11.08, 10.87], [-8.2, 8.98, 10.89], [-0.72, 2.67, 10.88], [0.8, 4.76, 10.86], [-0.6, 6.84, 10.82], [0.89, 8.92, 10.83], [2.23, 2.67, 10.91], [3.76, 4.76, 10.88], [2.36, 6.87, 10.85], [3.89, 8.98, 10.85], [-3.79, 11.1, 10.94], [6.73, 4.76, 10.9], [-3.52, 4.93, 13.24], [-4.62, 7.56, 13.24], [0.53, 2.06, 13.25], [-0.66, 4.7, 13.25], [-1.87, 7.26, 13.21], [-2.88, 10.02, 13.27], [-5.65, 10.28, 13.26], [2.19, 4.46, 13.26], [0.95, 7.01, 13.2], [-0.15, 9.71, 13.31], [5.04, 4.21, 13.29], [3.82, 6.77, 13.22], [2.64, 9.43, 13.25], [-7.33, 7.89, 13.32], [-1.14, 12.4, 13.3], [6.68, 6.53, 13.23], [-1.99, 5.67, 14.72], [-3.1, 8.33, 14.71], [1.99, 2.79, 14.72], [0.83, 5.42, 14.72], [-0.31, 8.04, 14.7], [-1.4, 10.73, 14.76], [-4.19, 11.0, 14.74], [3.66, 5.16, 14.74], [2.5, 7.78, 14.69], [1.39, 10.44, 14.75], [6.49, 4.9, 14.75], [5.33, 7.51, 14.7], [-4.8, 5.93, 14.72], [-5.88, 8.61, 14.75], [-8.67, 8.88, 14.76], [-0.83, 3.03, 14.71], [-3.47, 4.96, 16.15], [-4.58, 7.62, 16.17], [0.48, 2.07, 16.18], [-0.66, 4.7, 16.16], [-1.78, 7.35, 16.15], [-2.9, 10.0, 16.18], [-5.7, 10.27, 16.18], [2.16, 4.44, 16.17], [1.02, 7.08, 16.15], [-0.1, 9.73, 16.18], [4.97, 4.18, 16.18], [3.84, 6.82, 16.16], [2.71, 9.46, 16.16], [-7.38, 7.89, 16.19], [-1.2, 12.39, 16.2], [6.65, 6.56, 16.17], [-1.97, 5.68, 17.61], [-3.08, 8.33, 17.61], [1.96, 2.77, 17.64], [0.84, 5.42, 17.62], [-0.28, 8.06, 17.61], [-1.4, 10.71, 17.64], [-4.21, 10.98, 17.64], [3.65, 5.15, 17.63], [2.53, 7.8, 17.61], [1.41, 10.45, 17.63], [6.46, 4.89, 17.64], [5.33, 7.53, 17.62], [-4.77, 5.94, 17.61], [-5.89, 8.6, 17.63], [-8.7, 8.86, 17.64], [-0.84, 3.04, 17.63], [-3.46, 4.97, 19.07], [-4.57, 7.63, 19.07], [0.46, 2.06, 19.1], [-0.66, 4.71, 19.08], [-1.76, 7.36, 19.06], [-2.89, 10.0, 19.09], [-5.7, 10.27, 19.1], [2.15, 4.44, 19.08], [1.04, 7.09, 19.06], [-0.08, 9.74, 19.08], [4.95, 4.18, 19.1], [3.84, 6.82, 19.08], [2.72, 9.48, 19.07], [-7.38, 7.89, 19.09], [-1.22, 12.38, 19.1], [6.64, 6.56, 19.09], [0.74, 10.9, 12.16]]}, "run_times": ["search for forms and paths on the learned potential PET-MAD (221 atoms): 3,197 s on 16 vCPUs (Intel Xeon).", "r²SCAN relaxations of forms, paths and saddles in the DFT code, 13 runs (221 atoms): 12 to 87 s each on one H100.", "force constants on the learned potential PET-MAD, from which DFT's optimiser starts, 9 runs (221 atoms): 105 to 235 s each on 8 vCPUs (AMD EPYC, Intel Xeon).", "search for forms and paths on the learned potential PET-MAD, 9 runs (129 to 221 atoms): 2 to 454 s each on 8 vCPUs (AMD EPYC, Intel Xeon).", "r²SCAN single point, with a search for lower electronic states, in the DFT code, 12 runs (221 atoms): 71 to 83 s each on one H100.", "PBEsol stresses of the perfect crystal, for its lattice, in the DFT code (2 atoms): 8 s on 16 vCPUs (AMD EPYC).", "PBEsol single point, with a search for lower electronic states, in the DFT code, 6 runs (129 to 221 atoms): 20 to 44 s each on one H100.", "RPBE stresses of the perfect crystal, for its lattice, in the DFT code (2 atoms): 8 s on 16 vCPUs (AMD EPYC).", "RPBE single point, with a search for lower electronic states, in the DFT code, 6 runs (129 to 221 atoms): 31 to 45 s each on one H100.", "r²SCAN single point, with a search for lower electronic states, in the DFT code (220 atoms): 68 s on one H200.", "PBEsol single point, with a search for lower electronic states, in the DFT code, 2 runs (128 to 220 atoms): 20 to 36 s each on one H200.", "RPBE single point, with a search for lower electronic states, in the DFT code, 2 runs (128 to 220 atoms): 28 to 39 s each on one H200.", "r²SCAN relaxations of forms, paths and saddles in the DFT code, 2 runs (129 atoms): 302 to 701 s each on 8 vCPUs (AMD EPYC, Intel Xeon).", "r²SCAN single point, with a search for lower electronic states, in the DFT code, 3 runs (128 to 129 atoms): 322 to 1,045 s each on 16 vCPUs (AMD EPYC, Intel Xeon)."]}